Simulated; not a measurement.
{"series": "Guests in TiSi, between the sites", "what_changes": "the guest", "about": "These values are gathered from the members' own records, and the series may have further members that aren't given here. A pair of members is compared in the methods that have both. The methods disagree on it if two put it in opposite orders, each by more than any stated margin, and it's otherwise too close to tell if one is within that margin. Signs are counted likewise. A percentage is null where the mean size is within the margin. Agreement between methods doesn't show that they're right.", "quantities": [{"quantity": "the solution energy from the guest's element, in eV", "methods_and_checks": ["Calculated in the DFT code at 0 K, at r²SCAN's structures, which began from a learned potential's search. The other methods are single points. These solution energies haven't been checked against measurements."], "members": [{"member": "Li", "r²SCAN": 2.78, "PBEsol": 2.69, "RPBE": 2.68, "optB86b-vdW": 2.65}, {"member": "Be", "r²SCAN": 2.04, "PBEsol": 1.9, "RPBE": 1.9, "optB86b-vdW": 1.91}, {"member": "Mg", "note": "In its lowest form the guest has taken a host atom's site, and pushed that atom out.", "r²SCAN": 5.7, "PBEsol": 5.55, "RPBE": 5.29, "optB86b-vdW": 5.42}, {"member": "Al", "note": "In its lowest form the guest has taken a host atom's site, and pushed that atom out.", "r²SCAN": 4.3, "PBEsol": 4.19, "RPBE": 3.97, "optB86b-vdW": 4.1}, {"member": "V", "r²SCAN": 4.55, "PBEsol": 4.39, "RPBE": 4.39, "optB86b-vdW": 4.35}, {"member": "Cr", "r²SCAN": 4.3, "PBEsol": 3.92, "RPBE": 3.82, "optB86b-vdW": 3.85}, {"member": "Mn", "r²SCAN": 3.2, "PBEsol": 2.7, "RPBE": 2.68, "optB86b-vdW": 2.66}, {"member": "Fe", "r²SCAN": 2.59, "PBEsol": 1.94, "RPBE": 2.05, "optB86b-vdW": 1.97}, {"member": "Co", "r²SCAN": 1.73, "PBEsol": 1.41, "RPBE": 1.48, "optB86b-vdW": 1.44}, {"member": "Ni", "r²SCAN": 1.42, "PBEsol": 1.33, "RPBE": 1.37, "optB86b-vdW": 1.35}, {"member": "Cu", "r²SCAN": 2.62, "PBEsol": 2.53, "RPBE": 2.57, "optB86b-vdW": 2.55}, {"member": "Zn", "r²SCAN": 3.77, "PBEsol": 3.63, "RPBE": 3.71, "optB86b-vdW": 3.65}, {"member": "Ga", "note": "In its lowest form the guest has taken a host atom's site, and pushed that atom out.", "r²SCAN": 4.18, "PBEsol": 3.99, "RPBE": 3.96, "optB86b-vdW": 4.02}, {"member": "Ge", "note": "In its lowest form the guest has taken a host atom's site, and pushed that atom out.", "r²SCAN": 4.36, "PBEsol": 4.02, "RPBE": 4.09, "optB86b-vdW": 4.1}, {"member": "Nb", "note": "In its lowest form the guest has taken a host atom's site, and pushed that atom out.", "r²SCAN": 5.31, "PBEsol": 5.13, "RPBE": 4.97, "optB86b-vdW": 5.09}, {"member": "Mo", "note": "In its lowest form the guest has taken a host atom's site, and pushed that atom out.", "r²SCAN": 5.47, "PBEsol": 5.3, "RPBE": 5.03, "optB86b-vdW": 5.22}, {"member": "Ru", "r²SCAN": 3.42, "PBEsol": 3.49, "RPBE": 3.19, "optB86b-vdW": 3.41}, {"member": "Rh", "r²SCAN": 2.6, "PBEsol": 2.66, "RPBE": 2.43, "optB86b-vdW": 2.62}, {"member": "Pd", "r²SCAN": 3.14, "PBEsol": 3.05, "RPBE": 2.94, "optB86b-vdW": 3.05}, {"member": "Ag", "note": "In its lowest form the guest has taken a host atom's site, and pushed that atom out.", "r²SCAN": 5.32, "PBEsol": 4.99, "RPBE": 4.92, "optB86b-vdW": 5.01}, {"member": "Cd", "note": "In its lowest form the guest has taken a host atom's site, and pushed that atom out.", "r²SCAN": 5.88, "PBEsol": 5.59, "RPBE": 5.57, "optB86b-vdW": 5.59}, {"member": "In", "note": "In its lowest form the guest has taken a host atom's site, and pushed that atom out.", "r²SCAN": 5.9, "PBEsol": 5.69, "RPBE": 5.68, "optB86b-vdW": 5.7}, {"member": "Sn", "note": "In its lowest form the guest has taken a host atom's site, and pushed that atom out.", "r²SCAN": 5.8, "PBEsol": 5.53, "RPBE": 5.5, "optB86b-vdW": 5.57}, {"member": "Sb", "note": "In its lowest form the guest has taken a host atom's site, and pushed that atom out.", "r²SCAN": 5.94, "PBEsol": 5.54, "RPBE": 5.59, "optB86b-vdW": 5.62}, {"member": "Ta", "note": "In its lowest form the guest has taken a host atom's site, and pushed that atom out.", "r²SCAN": 5.64, "PBEsol": 5.4, "RPBE": 5.24, "optB86b-vdW": 5.38}, {"member": "W", "note": "In its lowest form the guest has taken a host atom's site, and pushed that atom out.", "r²SCAN": 5.92, "PBEsol": 5.72, "RPBE": 5.46, "optB86b-vdW": 5.64}, {"member": "Re", "note": "In its lowest form the guest has taken a host atom's site, and pushed that atom out.", "r²SCAN": 5.02, "PBEsol": 5.02, "RPBE": 4.68, "optB86b-vdW": 4.9}, {"member": "Os", "r²SCAN": 4.22, "PBEsol": 4.34, "RPBE": 3.96, "optB86b-vdW": 4.21}, {"member": "Ir", "r²SCAN": 3.05, "PBEsol": 3.2, "RPBE": 2.86, "optB86b-vdW": 3.1}, {"member": "Pt", "note": "In its lowest form the guest has taken a host atom's site, and pushed that atom out.", "r²SCAN": 2.93, "PBEsol": 2.92, "RPBE": 2.67, "optB86b-vdW": 2.9}, {"member": "Au", "note": "In its lowest form the guest has taken a host atom's site, and pushed that atom out.", "r²SCAN": 4.38, "PBEsol": 4.17, "RPBE": 4.05, "optB86b-vdW": 4.19}], "agreement": {"margin": 0.05, "all methods": {"on_each_member's_sign": {"agree": 31, "disagree": 0}, "on_each_pair's_order": {"agree": 425, "disagree": 13, "too_close_to_tell": 27}}, "PBEsol against r²SCAN": {"on_each_member's_sign": {"agree": 31, "disagree": 0}, "on_each_pair's_order": {"agree": 430, "disagree": 10, "too_close_to_tell": 25}, "mean_difference": -0.179, "mean_absolute_difference_as_percent_of_the_mean_size": 5.0, "mean_absolute_difference_in_changes_between_members_as_percent_of_their_mean_size": 12.3}, "RPBE against r²SCAN": {"on_each_member's_sign": {"agree": 31, "disagree": 0}, "on_each_pair's_order": {"agree": 441, "disagree": 4, "too_close_to_tell": 20}, "mean_difference": -0.283, "mean_absolute_difference_as_percent_of_the_mean_size": 6.9, "mean_absolute_difference_in_changes_between_members_as_percent_of_their_mean_size": 9.8}, "optB86b-vdW against r²SCAN": {"on_each_member's_sign": {"agree": 31, "disagree": 0}, "on_each_pair's_order": {"agree": 436, "disagree": 7, "too_close_to_tell": 22}, "mean_difference": -0.202, "mean_absolute_difference_as_percent_of_the_mean_size": 5.0, "mean_absolute_difference_in_changes_between_members_as_percent_of_their_mean_size": 10.6}}}, {"quantity": "the migration barrier as an interstitial, along the easiest direction, in eV", "methods_and_checks": ["Calculated in the DFT code at 0 K, at r²SCAN's structures, which began from a learned potential's search. The other methods are single points. Interstitials' barriers in compounds haven't been checked against measurements."], "members": [{"member": "Li", "r²SCAN": 1.65, "PBEsol": 1.64, "RPBE": 1.56, "optB86b-vdW": 1.61}, {"member": "Be", "r²SCAN": 2.19, "PBEsol": 2.22, "RPBE": 2.06, "optB86b-vdW": 2.1}, {"member": "Mg", "note": "In its lowest form the guest has taken a host atom's site, and pushed that atom out.", "r²SCAN": 1.69, "PBEsol": 1.64, "RPBE": 1.71, "optB86b-vdW": 1.61}, {"member": "Al", "note": "In its lowest form the guest has taken a host atom's site, and pushed that atom out.", "r²SCAN": 2.25, "PBEsol": 2.21, "RPBE": 2.09, "optB86b-vdW": 2.11}, {"member": "V", "r²SCAN": 0.48, "PBEsol": 0.49, "RPBE": 0.44, "optB86b-vdW": 0.45}, {"member": "Cr", "r²SCAN": 0.85, "PBEsol": 0.78, "RPBE": 0.85, "optB86b-vdW": 0.79}, {"member": "Mn", "r²SCAN": 1.35, "PBEsol": 1.27, "RPBE": 1.3, "optB86b-vdW": 1.24}, {"member": "Fe", "r²SCAN": 1.65, "PBEsol": 1.56, "RPBE": 1.56, "optB86b-vdW": 1.5}, {"member": "Co", "r²SCAN": 1.85, "PBEsol": 1.82, "RPBE": 1.77, "optB86b-vdW": 1.73}, {"member": "Ni", "r²SCAN": 2.06, "PBEsol": 2.05, "RPBE": 1.95, "optB86b-vdW": 1.95}, {"member": "Cu", "r²SCAN": 2.16, "PBEsol": 2.17, "RPBE": 2.01, "optB86b-vdW": 2.06}, {"member": "Zn", "r²SCAN": 2.08, "PBEsol": 2.1, "RPBE": 1.91, "optB86b-vdW": 1.98}, {"member": "Ga", "note": "In its lowest form the guest has taken a host atom's site, and pushed that atom out.", "r²SCAN": 1.98, "PBEsol": 2.0, "RPBE": 1.93, "optB86b-vdW": 1.91}, {"member": "Ge", "note": "In its lowest form the guest has taken a host atom's site, and pushed that atom out.", "r²SCAN": 1.88, "PBEsol": 1.94, "RPBE": 1.79, "optB86b-vdW": 1.82}, {"member": "Nb", "note": "In its lowest form the guest has taken a host atom's site, and pushed that atom out. Its own record lists a doubt.", "r²SCAN": 1.59, "PBEsol": 1.53, "RPBE": 1.48, "optB86b-vdW": 1.47}, {"member": "Mo", "note": "In its lowest form the guest has taken a host atom's site, and pushed that atom out.", "r²SCAN": 0.78, "PBEsol": 0.76, "RPBE": 0.8, "optB86b-vdW": 0.73}, {"member": "Ru", "r²SCAN": 1.24, "PBEsol": 1.17, "RPBE": 1.18, "optB86b-vdW": 1.13}, {"member": "Rh", "r²SCAN": 1.47, "PBEsol": 1.43, "RPBE": 1.38, "optB86b-vdW": 1.36}, {"member": "Pd", "r²SCAN": 1.58, "PBEsol": 1.58, "RPBE": 1.48, "optB86b-vdW": 1.49}, {"member": "Ag", "note": "In its lowest form the guest has taken a host atom's site, and pushed that atom out.", "r²SCAN": 1.66, "PBEsol": 1.74, "RPBE": 1.67, "optB86b-vdW": 1.63}, {"member": "Cd", "note": "In its lowest form the guest has taken a host atom's site, and pushed that atom out.", "r²SCAN": 2.37, "PBEsol": 2.31, "RPBE": 2.18, "optB86b-vdW": 2.2}, {"member": "In", "note": "In its lowest form the guest has taken a host atom's site, and pushed that atom out.", "r²SCAN": 2.22, "PBEsol": 2.15, "RPBE": 2.05, "optB86b-vdW": 2.05}, {"member": "Sn", "note": "In its lowest form the guest has taken a host atom's site, and pushed that atom out.", "r²SCAN": 2.35, "PBEsol": 2.24, "RPBE": 2.18, "optB86b-vdW": 2.16}, {"member": "Sb", "note": "In its lowest form the guest has taken a host atom's site, and pushed that atom out.", "r²SCAN": 2.27, "PBEsol": 2.13, "RPBE": 2.02, "optB86b-vdW": 2.06}, {"member": "Ta", "note": "In its lowest form the guest has taken a host atom's site, and pushed that atom out.", "r²SCAN": 1.75, "PBEsol": 1.71, "RPBE": 1.71, "optB86b-vdW": 1.64}, {"member": "W", "note": "In its lowest form the guest has taken a host atom's site, and pushed that atom out. Its own record lists a doubt.", "r²SCAN": 1.2, "PBEsol": 1.04, "RPBE": 1.22, "optB86b-vdW": 1.05}, {"member": "Re", "note": "In its lowest form the guest has taken a host atom's site, and pushed that atom out.", "r²SCAN": 1.23, "PBEsol": 1.12, "RPBE": 1.21, "optB86b-vdW": 1.1}, {"member": "Os", "r²SCAN": 1.49, "PBEsol": 1.33, "RPBE": 1.39, "optB86b-vdW": 1.3}, {"member": "Ir", "r²SCAN": 1.72, "PBEsol": 1.63, "RPBE": 1.59, "optB86b-vdW": 1.54}, {"member": "Pt", "note": "In its lowest form the guest has taken a host atom's site, and pushed that atom out.", "r²SCAN": 1.76, "PBEsol": 1.79, "RPBE": 1.7, "optB86b-vdW": 1.66}, {"member": "Au", "note": "In its lowest form the guest has taken a host atom's site, and pushed that atom out.", "r²SCAN": 2.07, "PBEsol": 2.11, "RPBE": 1.99, "optB86b-vdW": 1.98}], "agreement": {"margin": 0.05, "all methods": {"on_each_member's_sign": {"agree": 31, "disagree": 0}, "on_each_pair's_order": {"agree": 412, "disagree": 3, "too_close_to_tell": 50}}, "PBEsol against r²SCAN": {"on_each_member's_sign": {"agree": 31, "disagree": 0}, "on_each_pair's_order": {"agree": 419, "disagree": 2, "too_close_to_tell": 44}, "mean_difference": -0.039, "mean_absolute_difference_as_percent_of_the_mean_size": 3.4, "mean_absolute_difference_in_changes_between_members_as_percent_of_their_mean_size": 13.4}, "RPBE against r²SCAN": {"on_each_member's_sign": {"agree": 31, "disagree": 0}, "on_each_pair's_order": {"agree": 424, "disagree": 1, "too_close_to_tell": 40}, "mean_difference": -0.0874, "mean_absolute_difference_as_percent_of_the_mean_size": 5.4, "mean_absolute_difference_in_changes_between_members_as_percent_of_their_mean_size": 14.5}, "optB86b-vdW against r²SCAN": {"on_each_member's_sign": {"agree": 31, "disagree": 0}, "on_each_pair's_order": {"agree": 421, "disagree": 2, "too_close_to_tell": 42}, "mean_difference": -0.112, "mean_absolute_difference_as_percent_of_the_mean_size": 6.5, "mean_absolute_difference_in_changes_between_members_as_percent_of_their_mean_size": 10.4}}}]}